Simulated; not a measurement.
{"material": "Pnnm FeP₂(101) on I4/mmm K₂HgO₂(001)", "family": "junctions of semiconductors and insulators", "design": {"substrate": "K2HgO2", "film": "FeP2", "fit": 1}, "method": "One abrupt interface between two stoichiometric slabs in vacuum, at 0 K, with the film strained to the substrate. Indices are on the axes of each space group's standard setting. Each crystal was relaxed beforehand in r²SCAN+rVV10 in VASP. The learned potential PET-MAD ranked its faces and endings, and with D3 chose the arrangement, and but for magnetic metals and some other magnets set the film's thinning and inner displacements and each slab's far face, which DFT holds as they are. r²SCAN+rVV10 in our DFT code (PAW, 480 eV, dipole correction) relaxed up to 6 Å on each side of the interface, and the same atoms of each slab alone, for up to three pairs of endings. The values are those of the pair with the highest work of separation less the cost of its two cuts, which is the potential's less what the bare slabs gain in DFT. Band edges are those of the unstrained bulk crystals in HSE06, plus any spin–orbit shift from r²SCAN in VASP, lined up by the atoms' potentials in each slab's middle, and followed to the interface along any field there.", "check_against_measurements": {"summary": "The valence offsets were compared with published measurements on 103 pairs, whatever face was measured, and the conduction offsets on 40, many of them derived from measured gaps. They were 0.91 and 0.93 eV off (root mean square). Half of the valence offsets were within 0.38 eV, but 19 missed by over 1 eV, and the worst by 3.9 eV. Sorted afterwards, those with a face that is said to be made neutral by a partly filled plane, or with a warning of a field, did no better than predicting no change, and those with a gap of over 6 eV were about 1.2 eV off. The work and the dipole are unchecked. About a fifth of the library was added after this comparison: most of its magnets, ordered alloys and semimetals, every crystal of over 24 atoms, and those with Pr, Nd or a noble gas.", "properties": {"valence offset": {"bar": "missed, with a mean error in a change of 0.92 eV, against a bar of 0.35 and 1.76 for predicting no change", "least_change_taken_as_resolved": "0.95 eV"}, "conduction offset": {"bar": "missed, with a mean error in a change of 0.70 eV, against a bar of 0.35 and 1.42 for predicting no change", "least_change_taken_as_resolved": "0.95 eV"}}}, "known_limit": "Our DFT code often warns that a k-mesh, which is shifted off Γ, lacks the crystal's symmetry. For 107 bulk crystals with that warning, the HSE06 gaps were within 0.1 eV of VASP's. Its effect on the slabs is untested.", "warnings": ["Nothing tests how far the two crystals would react in time, or whether this interface could be grown. Other faces, endings or oxygen contents can give very different values."], "caution": "Some of these results are doubtful; see the notes after them.", "substrate": {"formula": "K2HgO2", "space_group": "I4/mmm", "lattice_lengths_A": [3.856, 3.856, 13.988], "face": "(001)", "cells_in_the_ending": 1, "outer_planes_before_relaxing": "K, O at 0.4 Å, Hg at 2.4 Å", "on_the_relaxed_bare_face": "each element's outermost atom lies at a depth of 0.0 Å for K, 0.4 Å for O and 2.4 Å for Hg", "hse06_gap_eV": 3.29, "r2scan_rvv10_gap_without_spin_orbit_coupling_eV": 2.36, "spin_orbit_coupling_included": true, "bare_ionisation_energy_eV": 3.84, "bare_electron_affinity_eV": 0.56}, "film": {"formula": "FeP2", "space_group": "Pnnm", "lattice_lengths_A": [4.918, 5.621, 2.711], "face": "(101)", "cells_in_the_ending": 1, "outer_planes_before_relaxing": "P₂, Fe₂ at 0.4 Å, P₂ at 0.8 Å, P₂ at 2.4 Å", "on_the_relaxed_bare_face": "each element's outermost atom lies at a depth of 0.0 Å for P and 0.4 Å for Fe", "note": "The lattice lengths are the unstrained crystal's, and the bare levels the strained film's.", "hse06_gap_eV": 1.61, "r2scan_rvv10_gap_without_spin_orbit_coupling_eV": 0.68, "spin_orbit_coupling_included": false, "bare_ionisation_energy_eV": 5.67, "bare_electron_affinity_eV": 4.05}, "fit": "1 cell of FeP₂(101) on 2 of K₂HgO₂(001), with [010] along [1-10], in 29.7 Å² and 90 atoms; the film is strained by −2.9% and −3.0% in the plane and +1.1% along its normal", "values": {"valence_offset_eV": 0.14, "conduction_offset_eV": -1.53, "work_of_separation_J_per_m2": 0.38, "shortest_distance_across_A": 3.35, "interface_dipole_eV": 1.97, "alignment": "between types I and II, as the two valence edges are nearly level"}, "standard_errors": {}, "definitions": {"valence_offset_eV": "The film's valence edge less the substrate's.", "conduction_offset_eV": "The film's conduction edge less the substrate's.", "work_of_separation_J_per_m2": "The energy to part the interface into two relaxed slabs, with the film still strained.", "shortest_distance_across_A": "The shortest distance between an atom of the substrate and one of the film.", "interface_dipole_eV": "How far joining raises the film's levels against the substrate's, from where a common vacuum level puts them."}, "search": ["the learned potential PET-MAD, with D3's dispersion, relaxed 32 placings, and has a work of separation of 0.50 J/m² for this one", "K₂HgO₂ ends, before relaxing and in one cell of its face, in K, O at 0.4 Å, Hg at 2.4 Å", "FeP₂ ends, before relaxing and in one cell of its face, in P₂, Fe₂ at 0.4 Å, P₂ at 0.8 Å, P₂ at 2.4 Å"], "other_endings": [], "bonding": "shortest distance across 3.35 Å (Fe–K, the film's atom first); contacts within 1.17 times their covalent radii and 0.7 Å of both atoms' shortest: Fe–K 6.7 per nm² at 3.35 Å, P–K 6.7 per nm² at 3.55–3.56 Å", "structure": {"cell_A": [[3.856, 3.856, 0.0], [-3.856, 3.856, 0.0], [0.0, 0.0, 57.6]], "symbols": "K O Hg O K K O Hg O K K O Hg O K K O Hg O K K O Hg O K K O Hg O K P P Fe Fe P P P P Fe Fe P P P P Fe Fe P P P P Fe Fe P P P P Fe Fe P P P P Fe Fe P P P P Fe Fe P P P P Fe Fe P P P P Fe Fe P P P P Fe Fe P P", "substrate_atoms": 30, "positions_from_the_learned_potential_A": [[-1.92, 5.79, 6.84], [-3.85, 3.86, 7.26], [-3.85, 3.86, 9.24], [3.85, 3.86, 11.21], [-1.93, 5.78, 11.59], [0.0, 0.0, 13.83], [1.93, 1.93, 14.22], [-1.93, 5.78, 16.21], [1.93, 1.93, 18.19], [0.0, 0.0, 18.59], [-1.93, 5.78, 20.82], [0.01, 0.01, 21.18], [-3.85, 3.86, 23.17], [3.85, 3.85, 25.12], [-1.92, 5.78, 25.63], [-1.92, 1.93, 6.84], [0.01, 3.86, 7.26], [0.0, 3.86, 9.24], [-0.01, 3.86, 11.21], [-1.93, 1.93, 11.59], [0.0, 3.86, 13.83], [1.93, 5.78, 14.22], [1.93, 5.78, 16.21], [-1.93, 1.93, 18.19], [0.0, 3.86, 18.59], [1.93, 5.78, 20.82], [0.0, 3.86, 21.18], [-0.02, 3.84, 23.16], [-0.03, 3.83, 25.11], [1.89, 5.74, 25.65], [0.25, 4.64, 50.76], [3.06, 3.58, 50.76], [2.17, 5.46, 50.37], [-1.62, 5.52, 50.37], [0.26, 2.53, 50.21], [-2.55, 3.57, 50.21], [-0.68, 5.52, 48.47], [2.17, 4.51, 48.47], [1.24, 6.46, 48.03], [1.23, 2.59, 48.03], [-0.69, 3.49, 47.64], [0.34, 0.66, 47.64], [2.25, 2.59, 46.08], [1.24, 5.43, 46.08], [0.32, 7.36, 45.66], [0.32, 3.51, 45.66], [-1.61, 4.42, 45.24], [-0.6, 1.58, 45.24], [1.36, 3.49, 43.68], [0.34, 6.33, 43.68], [3.28, 4.4, 43.26], [-0.57, 4.4, 43.27], [1.35, 1.46, 42.85], [-1.49, 2.48, 42.84], [0.46, 4.39, 41.28], [3.3, 3.37, 41.28], [2.38, 5.3, 40.86], [-1.47, 5.3, 40.87], [0.45, 2.36, 40.45], [-2.39, 3.38, 40.44], [-0.44, 5.28, 38.88], [2.4, 4.27, 38.88], [1.48, 6.2, 38.47], [1.48, 2.34, 38.47], [-0.45, 3.26, 38.05], [-3.29, 4.28, 38.05], [-1.34, 6.18, 36.48], [1.5, 5.17, 36.48], [0.59, 7.1, 36.07], [0.59, 3.24, 36.07], [-1.34, 4.16, 35.65], [-0.33, 1.32, 35.65], [1.62, 3.23, 34.08], [0.61, 6.06, 34.08], [3.54, 4.14, 33.67], [-0.31, 4.14, 33.67], [-2.24, 5.06, 33.23], [-1.23, 2.21, 33.23], [0.71, 4.15, 31.68], [-0.32, 6.98, 31.68], [2.64, 5.04, 31.29], [-1.21, 5.05, 31.29], [0.7, 2.12, 30.87], [-2.15, 3.13, 30.87], [-0.27, 5.17, 29.07], [2.52, 4.11, 29.07], [-2.17, 2.22, 28.96], [1.61, 2.15, 28.95], [-0.26, 3.05, 28.57], [-3.07, 4.1, 28.57]], "relaxed_positions_A": [[-1.92, 5.79, 6.84], [-3.85, 3.86, 7.26], [-3.85, 3.86, 9.24], [3.85, 3.86, 11.21], [-1.93, 5.78, 11.59], [0.0, 0.0, 13.83], [1.93, 1.93, 14.22], [-1.93, 5.78, 16.21], [1.93, 1.93, 18.19], [0.0, 0.0, 18.59], [-1.93, 5.78, 20.82], [0.0, 0.0, 21.21], [-3.84, 3.85, 23.18], [3.87, 3.83, 25.14], [-1.9, 5.76, 25.62], [-1.92, 1.93, 6.84], [0.01, 3.86, 7.26], [0.0, 3.86, 9.24], [-0.01, 3.86, 11.21], [-1.93, 1.93, 11.59], [0.0, 3.86, 13.83], [1.93, 5.78, 14.22], [1.93, 5.78, 16.21], [-1.93, 1.93, 18.19], [0.0, 3.86, 18.59], [1.93, 5.78, 20.82], [-0.0, 3.85, 21.21], [-0.0, 3.83, 23.18], [-0.0, 3.82, 25.13], [1.92, 5.73, 25.62], [0.22, 4.68, 50.76], [3.02, 3.62, 50.76], [2.13, 5.5, 50.38], [-1.66, 5.56, 50.37], [0.23, 2.57, 50.21], [-2.58, 3.61, 50.21], [-0.72, 5.56, 48.47], [2.13, 4.55, 48.47], [1.2, 6.5, 48.03], [1.19, 2.63, 48.03], [-0.72, 3.53, 47.64], [0.3, 0.7, 47.64], [2.22, 2.63, 46.09], [1.21, 5.47, 46.09], [0.29, 7.4, 45.67], [0.29, 3.54, 45.67], [-1.64, 4.46, 45.25], [-0.63, 1.62, 45.25], [1.32, 3.53, 43.69], [0.31, 6.37, 43.69], [3.25, 4.44, 43.27], [-0.61, 4.44, 43.27], [1.32, 1.5, 42.85], [-1.53, 2.52, 42.85], [0.42, 4.43, 41.29], [3.27, 3.41, 41.29], [2.35, 5.34, 40.87], [-1.51, 5.34, 40.87], [0.42, 2.4, 40.45], [-2.43, 3.42, 40.45], [-0.48, 5.32, 38.89], [2.37, 4.31, 38.89], [1.45, 6.24, 38.47], [1.45, 2.38, 38.47], [-0.48, 3.3, 38.05], [-3.33, 4.31, 38.05], [-1.37, 6.22, 36.49], [1.47, 5.21, 36.49], [0.55, 7.14, 36.07], [0.55, 3.28, 36.07], [-1.38, 4.2, 35.65], [-0.37, 1.36, 35.65], [1.58, 3.26, 34.09], [0.57, 6.1, 34.09], [3.51, 4.18, 33.67], [-0.35, 4.18, 33.67], [-2.27, 5.1, 33.24], [-1.27, 2.25, 33.24], [0.68, 4.16, 31.69], [-0.33, 7.01, 31.7], [2.61, 5.06, 31.27], [-1.23, 5.08, 31.27], [0.67, 2.14, 30.87], [-2.16, 3.16, 30.87], [-0.26, 5.14, 29.17], [2.55, 4.09, 29.17], [-2.16, 2.21, 28.94], [1.62, 2.14, 28.94], [-0.25, 3.03, 28.53], [-3.05, 4.08, 28.53]], "largest_force_eV_per_A": 0.045}, "notes_on_the_results": {"warnings": ["Alone, the slab of FeP₂ has states deep in its gap, as a face that isn't fully reconstructed does. Its bare levels, the dipole and the work may therefore be far from a real surface's, and so may the line-up where the crystals hardly bond.", "The joined cell has next to no gap in r²SCAN, so the offsets depend on how the states there are filled."]}, "run_times": ["structure search with the learned potential PET-MAD and D3 (90 atoms): 204 s on 16 vCPUs (AMD EPYC).", "r²SCAN+rVV10 potentials and edges of a bulk crystal in our DFT code, 2 runs (5 to 6 atoms): 7 s each on 16 vCPUs (AMD EPYC).", "HSE06 band edges of a bulk crystal in our DFT code, 2 runs (5 to 6 atoms): 6 to 10 s each on 16 vCPUs (AMD EPYC).", "r²SCAN+rVV10 relaxation of a slab in our DFT code, 3 runs (30 to 90 atoms): 33 to 297 s each on 16 vCPUs (Intel Xeon).", "r²SCAN+rVV10 single point of a slab in our DFT code, 3 runs (30 to 90 atoms): 10 to 418 s each on 16 vCPUs (AMD EPYC, Intel Xeon)."]}